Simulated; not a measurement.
{"series": "Pairs of La on a site of Ca with a defect on a site of F in fluorite-type CaF2, at the charge +1", "what_changes": "the partner", "about": "These values are gathered from the members' own records, and the series may have further members that aren't given here. A pair of members is compared in the methods that have both. The methods disagree on it if two put it in opposite orders, each by more than any stated margin, and it's otherwise too close to tell if one is within that margin. Signs are counted likewise. A percentage is null where the mean size is within the margin. Agreement between methods doesn't show that they're right.", "quantities": [{"quantity": "the relaxation volume with the Fermi level tied to the conduction band's edge, in Å³", "methods_and_checks": ["Plane-wave PAW DFT, from supercells' stresses, with each method on its own lattice. Against measurements, and as a share of their mean size, HSE06 missed the volumes of 12 dopants in Si, Ge, GaAs and diamond by 20% on average, the pressure shifts of 16 levels in Si, Ge, GaAs and InP by 19%, and the traceless dipoles of 6 defects in Si and diamond by 26%, with every clear sign right. Most of those levels' shifts are largely the band's own. No other host was checked, and so no oxide or nitride."], "members": [{"member": "O on a site of F", "HSE06": 24.3, "DD-r²SCAN": 24.1, "r²SCAN": 23.1}, {"member": "a vacancy of F", "HSE06": 22.1, "DD-r²SCAN": 21.9, "r²SCAN": 21.2}], "agreement": {"margin": 0.7, "all methods": {"on_each_member's_sign": {"agree": 2, "disagree": 0}, "on_each_pair's_order": {"agree": 1, "disagree": 0}}, "DD-r²SCAN against HSE06": {"on_each_member's_sign": {"agree": 2, "disagree": 0}, "on_each_pair's_order": {"agree": 1, "disagree": 0}, "mean_difference": -0.2, "mean_absolute_difference_as_percent_of_the_mean_size": 0.9, "mean_absolute_difference_in_changes_between_members_as_percent_of_their_mean_size": 0.0}, "r²SCAN against HSE06": {"on_each_member's_sign": {"agree": 2, "disagree": 0}, "on_each_pair's_order": {"agree": 1, "disagree": 0}, "mean_difference": -1.05, "mean_absolute_difference_as_percent_of_the_mean_size": 4.5, "mean_absolute_difference_in_changes_between_members_as_percent_of_their_mean_size": 13.6}}}]}